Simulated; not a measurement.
{"material": "P4/nmm LaSF(001) on R-3m RbSmS₂(10-11)", "family": "junctions of semiconductors and insulators", "design": {"substrate": "RbSmS2", "film": "LaSF", "fit": 1}, "method": "One abrupt interface between two stoichiometric slabs in vacuum, at 0 K, with the film strained to the substrate. Indices are on the axes of each space group's standard setting. Each crystal was relaxed beforehand in r²SCAN+rVV10 in VASP. The learned potential PET-MAD ranked its faces and endings, and with D3 chose the arrangement, and but for magnetic metals and some other magnets set the film's thinning and inner displacements and each slab's far face, which DFT holds as they are. r²SCAN+rVV10 in our DFT code (PAW, 480 eV, dipole correction) relaxed up to 6 Å on each side of the interface, and the same atoms of each slab alone, for up to three pairs of endings. The values are those of the pair with the highest work of separation less the cost of its two cuts, which is the potential's less what the bare slabs gain in DFT. Band edges are those of the unstrained bulk crystals in HSE06, plus any spin–orbit shift from r²SCAN in VASP, lined up by the atoms' potentials in each slab's middle, and followed to the interface along any field there.", "check_against_measurements": {"summary": "The valence offsets were compared with published measurements on 103 pairs, whatever face was measured, and the conduction offsets on 40, many of them derived from measured gaps. They were 0.91 and 0.93 eV off (root mean square). Half of the valence offsets were within 0.38 eV, but 19 missed by over 1 eV, and the worst by 3.9 eV. Sorted afterwards, those with a face that is said to be made neutral by a partly filled plane, or with a warning of a field, did no better than predicting no change, and those with a gap of over 6 eV were about 1.2 eV off. The work and the dipole are unchecked. About a fifth of the library was added after this comparison: most of its magnets, ordered alloys and semimetals, every crystal of over 24 atoms, and those with Pr, Nd or a noble gas.", "properties": {"valence offset": {"bar": "missed, with a mean error in a change of 0.92 eV, against a bar of 0.35 and 1.76 for predicting no change", "least_change_taken_as_resolved": "0.95 eV"}, "conduction offset": {"bar": "missed, with a mean error in a change of 0.70 eV, against a bar of 0.35 and 1.42 for predicting no change", "least_change_taken_as_resolved": "0.95 eV"}}}, "known_limit": "Where our DFT code holds a lanthanide's 4f shell in the core, it uses pslibrary's PAW files with an added f projector. That projector was set by agreement with VASP, so a repeat in VASP isn't wholly independent.", "warnings": ["The 4f electrons of Sm are held in the core, as for a trivalent atom, by pslibrary's PAW files with an added f projector that was set by agreement with VASP.", "Nothing tests how far the two crystals would react in time, or whether this interface could be grown. Other faces, endings or oxygen contents can give very different values."], "caution": "Some of these results are doubtful; see the notes after them.", "substrate": {"formula": "RbSmS2", "space_group": "R-3m", "lattice_lengths_A": [4.138, 4.138, 22.897], "face": "(10-11)", "cells_in_the_ending": 2, "outer_planes_before_relaxing": "Rb, S₂ at 0.8 Å, Sm₂ at 1.8 Å, S₂ at 2.7 Å", "on_the_relaxed_bare_face": "each element's outermost atom lies at a depth of 0.0 Å for Rb, 1.0 Å for S and 2.1 Å for Sm", "hse06_gap_eV": 3.09, "r2scan_rvv10_gap_without_spin_orbit_coupling_eV": 2.55, "spin_orbit_coupling_included": true, "bare_ionisation_energy_eV": 4.91, "bare_electron_affinity_eV": 1.82}, "film": {"formula": "LaSF", "space_group": "P4/nmm", "lattice_lengths_A": [4.039, 4.039, 6.932], "face": "(001)", "cells_in_the_ending": 1, "outer_planes_before_relaxing": "S, La at 0.8 Å, F₂ at 2.4 Å", "on_the_relaxed_bare_face": "each element's outermost atom lies at a depth of 0.0 Å for S, 0.9 Å for La and 2.5 Å for F", "note": "The lattice lengths are the unstrained crystal's, and the bare levels the strained film's.", "hse06_gap_eV": 2.35, "r2scan_rvv10_gap_without_spin_orbit_coupling_eV": 1.82, "spin_orbit_coupling_included": true, "bare_ionisation_energy_eV": 7.04, "bare_electron_affinity_eV": 4.68}, "fit": "8 cells of LaSF(001) on 4 of RbSmS₂(10-11), with [010] along [01-1-1], in 127.9 Å² and 240 atoms; the film is strained by −0.1% and −1.9% in the plane and +1.2% along its normal", "values": {"valence_offset_eV": -0.49, "conduction_offset_eV": -1.22, "work_of_separation_J_per_m2": 0.42, "shortest_distance_across_A": 2.9, "interface_dipole_eV": 1.64, "alignment": "staggered (type II), with the lower conduction edge in LaSF and the higher valence edge in RbSmS₂"}, "standard_errors": {}, "definitions": {"valence_offset_eV": "The film's valence edge less the substrate's.", "conduction_offset_eV": "The film's conduction edge less the substrate's.", "work_of_separation_J_per_m2": "The energy to part the interface into two relaxed slabs, with the film still strained.", "shortest_distance_across_A": "The shortest distance between an atom of the substrate and one of the film.", "interface_dipole_eV": "How far joining raises the film's levels against the substrate's, from where a common vacuum level puts them."}, "search": ["the learned potential PET-MAD, with D3's dispersion, relaxed 32 placings, and has a work of separation of 0.46 J/m² for this one", "RbSmS₂(10-11) is made neutral by a partly filled outer plane, and ends, before relaxing and in 2 cells of its face, in Rb, S₂ at 0.8 Å, Sm₂ at 1.8 Å, S₂ at 2.7 Å", "LaSF ends, before relaxing and in one cell of its face, in S, La at 0.8 Å, F₂ at 2.4 Å", "the potential has no spin, and was given Y in place of Sm"], "other_endings": [], "bonding": "shortest distance across 2.90 Å (S–Rb, the film's atom first); contacts within 1.17 times their covalent radii and 0.7 Å of both atoms' shortest: S–Rb 3.1 per nm² at 2.90–3.67 Å, La–S 3.1 per nm² at 2.92–3.29 Å, S–Sm 2.3 per nm² at 2.95–3.11 Å, La–Rb 0.8 per nm² at 3.39 Å", "structure": {"cell_A": [[-2.069, 7.725, 0.0], [-14.484, -7.725, 0.0], [0.0, 0.0, 56.0]], "symbols": "Rb S S Sm Sm S S Rb Rb S S Sm Sm S S Rb Rb S S Sm Sm S S Rb Rb S S Sm Sm S S Rb Rb S S Sm Sm S S Rb Rb S S Sm Sm S S Rb Rb S S Sm Sm S S Rb Rb S S Sm Sm S S Rb Rb S S Sm Sm S S Rb Rb S S Sm Sm S S Rb Rb S S Sm Sm S S Rb Rb S S Sm Sm S S Rb S La F F La S S La F F La S S La F F La S S La F F La S S La F F La S S La F F La S S La F F La S S La F F La S S La F F La S S La F F La S S La F F La S S La F F La S S La F F La S S La F F La S S La F F La S S La F F La S S La F F La S S La F F La S S La F F La S S La F F La S S La F F La S S La F F La S S La F F La S S La F F La S", "substrate_atoms": 96, "positions_from_the_learned_potential_A": [[-6.23, 4.87, 7.19], [-2.11, -0.64, 8.21], [-6.17, -0.59, 8.18], [-8.29, 0.66, 9.26], [-4.13, 0.73, 9.31], [-6.23, 2.5, 9.99], [-2.05, 2.42, 10.05], [-4.08, 4.93, 10.71], [-6.27, -2.78, 10.69], [-2.06, 7.46, 11.73], [-4.15, -0.27, 11.74], [-6.21, 1.43, 12.58], [-2.06, 1.41, 12.59], [-4.14, 3.04, 13.47], [-8.28, 3.04, 13.47], [-2.07, 5.51, 14.29], [-6.21, 5.51, 14.29], [-6.21, 0.25, 15.11], [-2.07, 0.25, 15.11], [-4.14, 1.92, 16.06], [-8.28, 1.92, 16.06], [-2.07, 3.6, 17.01], [-6.21, 3.6, 17.01], [-6.21, -1.66, 17.83], [-4.14, 6.06, 17.83], [-4.14, 0.8, 18.65], [-8.28, 0.8, 18.65], [-2.07, 2.48, 19.6], [-6.21, 2.48, 19.6], [-8.28, 4.15, 20.55], [-4.14, 4.15, 20.55], [-4.14, -1.11, 21.37], [-2.07, 6.62, 21.37], [-2.07, 1.36, 22.19], [-6.21, 1.36, 22.19], [-8.31, 3.01, 23.1], [-4.12, 2.96, 23.08], [-6.19, 4.63, 24.0], [-2.06, 4.52, 24.07], [-1.9, -0.71, 24.79], [-6.36, -0.54, 24.86], [-8.38, 1.96, 25.65], [-4.15, 1.75, 25.47], [-6.28, 3.45, 26.39], [-2.02, 3.27, 26.58], [-4.15, 4.49, 27.56], [-6.16, -2.53, 27.28], [-3.71, -0.49, 27.58], [-12.44, -2.86, 7.19], [-10.38, -0.64, 8.21], [-14.45, -0.59, 8.18], [-14.5, -7.07, 9.26], [-12.4, 0.73, 9.31], [-12.43, -5.23, 9.99], [-10.33, 2.42, 10.05], [-10.28, -2.8, 10.71], [-14.54, -2.78, 10.69], [-8.26, -0.26, 11.73], [-12.43, -0.27, 11.74], [-12.42, -6.29, 12.58], [-10.34, 1.41, 12.59], [-10.35, -4.68, 13.47], [-14.48, -4.68, 13.47], [-8.28, -2.22, 14.29], [-12.41, -2.22, 14.29], [-14.48, 0.25, 15.11], [-10.35, 0.25, 15.11], [-12.41, 1.92, 16.06], [-14.48, -5.8, 16.06], [-8.28, -4.13, 17.01], [-12.41, -4.13, 17.01], [-14.48, -1.66, 17.83], [-10.35, -1.66, 17.83], [-12.41, 0.8, 18.65], [-14.48, -6.92, 18.65], [-10.35, 2.48, 19.6], [-12.41, -5.25, 19.6], [-14.48, -3.58, 20.55], [-10.35, -3.58, 20.55], [-12.41, -1.11, 21.37], [-8.28, -1.11, 21.37], [-10.35, 1.36, 22.19], [-12.41, -6.37, 22.19], [-14.46, -4.74, 23.12], [-10.35, -4.68, 23.09], [-12.45, -3.08, 24.05], [-8.29, -3.06, 23.98], [-10.23, -0.55, 24.86], [-14.62, -0.7, 24.79], [-14.4, -5.94, 25.6], [-12.37, 2.06, 25.58], [-12.43, -4.22, 26.6], [-8.28, -3.96, 26.6], [-10.47, -2.54, 27.42], [-14.58, -2.8, 27.49], [-12.56, -0.3, 27.35], [-14.65, -3.2, 48.81], [-13.22, -0.79, 47.89], [-12.7, -2.72, 46.26], [-15.17, -1.27, 46.26], [-14.65, -3.2, 44.64], [-13.23, -0.78, 43.79], [-14.65, -3.2, 41.68], [-13.23, -0.78, 40.84], [-12.71, -2.72, 39.23], [-15.17, -1.27, 39.23], [-14.65, -3.2, 37.62], [-13.23, -0.78, 36.78], [-14.65, -3.2, 34.67], [-13.21, -0.82, 33.78], [-12.66, -2.88, 32.13], [-15.2, -1.28, 32.29], [-14.7, -3.21, 30.39], [-13.22, -0.8, 30.12], [-13.61, -7.06, 48.81], [-12.19, -4.65, 47.89], [-13.74, 1.14, 46.26], [-14.13, -5.13, 46.26], [-13.61, -7.06, 44.64], [-12.19, -4.65, 43.79], [-13.62, -7.06, 41.68], [-12.19, -4.65, 40.84], [-13.75, 1.15, 39.23], [-14.13, -5.13, 39.23], [-13.62, -7.06, 37.62], [-12.19, -4.65, 36.78], [-13.62, -7.06, 34.67], [-12.2, -4.64, 33.85], [-13.77, 1.22, 32.26], [-14.18, -5.12, 32.1], [-13.63, -7.07, 30.7], [-12.16, -4.92, 29.41], [-4.04, 3.56, 48.81], [-2.62, 5.97, 47.89], [-2.1, 4.04, 46.26], [-4.56, 5.49, 46.26], [-4.04, 3.56, 44.64], [-2.62, 5.97, 43.79], [-4.05, 3.56, 41.68], [-2.62, 5.97, 40.84], [-2.11, 4.04, 39.23], [-4.56, 5.49, 39.23], [-4.05, 3.56, 37.62], [-2.62, 5.97, 36.78], [-4.05, 3.56, 34.67], [-2.6, 5.96, 33.85], [-2.09, 4.0, 32.1], [-4.51, 5.51, 32.3], [-4.06, 3.65, 30.41], [-2.65, 6.17, 29.85], [-3.01, -0.3, 48.81], [-1.58, 2.11, 47.89], [-1.07, 0.18, 46.26], [-3.53, 1.63, 46.26], [-3.01, -0.3, 44.64], [-1.59, 2.11, 43.79], [-3.01, -0.3, 41.68], [-1.59, 2.11, 40.84], [-1.07, 0.18, 39.23], [-3.53, 1.63, 39.23], [-3.01, -0.3, 37.62], [-1.59, 2.11, 36.78], [-3.01, -0.3, 34.67], [-1.6, 2.16, 33.87], [-1.09, 0.31, 32.28], [-3.54, 1.69, 32.18], [-3.01, -0.26, 30.88], [-1.73, 2.06, 29.36], [-7.92, 2.6, 48.81], [-6.5, 5.01, 47.89], [-5.98, 3.08, 46.26], [-6.37, -3.2, 46.26], [-7.92, 2.59, 44.64], [-6.5, 5.01, 43.79], [-7.93, 2.59, 41.68], [-6.5, 5.01, 40.84], [-5.99, 3.08, 39.23], [-6.37, -3.2, 39.23], [-7.93, 2.59, 37.62], [-6.5, 5.01, 36.78], [-7.93, 2.59, 34.67], [-6.52, 5.0, 33.8], [-5.98, 3.02, 32.22], [-6.45, -3.23, 32.19], [-7.91, 2.53, 30.65], [-6.47, 5.09, 30.03], [-6.89, -1.27, 48.81], [-5.46, 1.14, 47.89], [-4.95, -0.79, 46.26], [-7.41, 0.66, 46.26], [-6.89, -1.27, 44.64], [-5.47, 1.15, 43.79], [-6.89, -1.27, 41.68], [-5.47, 1.15, 40.84], [-4.95, -0.78, 39.23], [-7.41, 0.66, 39.23], [-6.89, -1.27, 37.62], [-5.47, 1.15, 36.78], [-6.89, -1.27, 34.67], [-5.49, 1.16, 33.86], [-5.02, -0.7, 32.24], [-7.43, 0.61, 32.17], [-6.91, -1.33, 30.4], [-5.58, 1.18, 29.54], [-11.8, 1.63, 48.81], [-8.31, -3.68, 47.89], [-9.86, 2.11, 46.26], [-10.25, -4.17, 46.26], [-11.8, 1.63, 44.64], [-8.31, -3.68, 43.79], [-11.81, 1.63, 41.68], [-8.31, -3.68, 40.84], [-9.87, 2.11, 39.23], [-10.25, -4.16, 39.23], [-11.81, 1.63, 37.62], [-8.31, -3.68, 36.78], [-11.81, 1.63, 34.67], [-8.32, -3.68, 33.84], [-9.83, 2.09, 32.25], [-10.24, -4.19, 32.14], [-11.74, 1.55, 30.77], [-8.27, -3.95, 29.57], [-10.77, -2.23, 48.81], [-9.34, 0.18, 47.89], [-8.83, -1.75, 46.26], [-11.29, -0.31, 46.26], [-10.77, -2.24, 44.64], [-9.35, 0.18, 43.79], [-10.77, -2.23, 41.68], [-9.35, 0.18, 40.84], [-8.83, -1.75, 39.23], [-11.29, -0.3, 39.23], [-10.77, -2.23, 37.62], [-9.35, 0.18, 36.78], [-10.77, -2.23, 34.67], [-9.32, 0.14, 33.84], [-8.81, -1.84, 32.07], [-11.2, -0.34, 32.28], [-10.7, -2.36, 30.38], [-9.41, 0.18, 29.62]], "relaxed_positions_A": [[-6.23, 4.87, 7.19], [-2.11, -0.64, 8.21], [-6.17, -0.59, 8.18], [-8.29, 0.66, 9.26], [-4.13, 0.73, 9.31], [-6.23, 2.5, 9.99], [-2.05, 2.42, 10.05], [-4.08, 4.93, 10.71], [-6.27, -2.78, 10.69], [-2.06, 7.46, 11.73], [-4.15, -0.27, 11.74], [-6.21, 1.43, 12.58], [-2.06, 1.41, 12.59], [-4.14, 3.04, 13.47], [-8.28, 3.04, 13.47], [-2.07, 5.51, 14.29], [-6.21, 5.51, 14.29], [-6.21, 0.25, 15.11], [-2.07, 0.25, 15.11], [-4.14, 1.92, 16.06], [-8.28, 1.92, 16.06], [-2.07, 3.6, 17.01], [-6.21, 3.6, 17.01], [-6.21, -1.66, 17.83], [-4.14, 6.06, 17.83], [-4.14, 0.8, 18.65], [-8.28, 0.8, 18.65], [-2.07, 2.48, 19.6], [-6.21, 2.48, 19.6], [-8.28, 4.15, 20.55], [-4.14, 4.15, 20.55], [-4.14, -1.11, 21.37], [-2.07, 6.62, 21.37], [-2.07, 1.36, 22.19], [-6.21, 1.36, 22.19], [-8.31, 3.03, 23.14], [-4.14, 2.98, 23.12], [-6.19, 4.69, 24.11], [-2.06, 4.58, 24.15], [-1.92, -0.67, 24.81], [-6.36, -0.52, 24.88], [-8.41, 1.95, 25.75], [-4.17, 1.72, 25.56], [-6.28, 3.46, 26.54], [-2.02, 3.26, 26.66], [-4.13, 4.51, 27.73], [-6.16, -2.39, 27.42], [-3.63, -0.47, 27.69], [-12.44, -2.86, 7.19], [-10.38, -0.64, 8.21], [-14.45, -0.59, 8.18], [-14.5, -7.07, 9.26], [-12.4, 0.73, 9.31], [-12.43, -5.23, 9.99], [-10.33, 2.42, 10.05], [-10.28, -2.8, 10.71], [-14.54, -2.78, 10.69], [-8.26, -0.26, 11.73], [-12.43, -0.27, 11.74], [-12.42, -6.29, 12.58], [-10.34, 1.41, 12.59], [-10.35, -4.68, 13.47], [-14.48, -4.68, 13.47], [-8.28, -2.22, 14.29], [-12.41, -2.22, 14.29], [-14.48, 0.25, 15.11], [-10.35, 0.25, 15.11], [-12.41, 1.92, 16.06], [-14.48, -5.8, 16.06], [-8.28, -4.13, 17.01], [-12.41, -4.13, 17.01], [-14.48, -1.66, 17.83], [-10.35, -1.66, 17.83], [-12.41, 0.8, 18.65], [-14.48, -6.92, 18.65], [-10.35, 2.48, 19.6], [-12.41, -5.25, 19.6], [-14.48, -3.58, 20.55], [-10.35, -3.58, 20.55], [-12.41, -1.11, 21.37], [-8.28, -1.11, 21.37], [-10.35, 1.36, 22.19], [-12.41, -6.37, 22.19], [-14.46, -4.73, 23.15], [-10.35, -4.66, 23.13], [-12.44, -3.01, 24.13], [-8.29, -2.98, 24.05], [-10.26, -0.51, 24.92], [-14.61, -0.68, 24.78], [-14.38, -5.99, 25.69], [-12.34, 2.06, 25.67], [-12.42, -4.21, 26.71], [-8.28, -3.92, 26.73], [-10.49, -2.44, 27.55], [-14.6, -2.78, 27.63], [-12.68, -0.32, 27.37], [-14.64, -3.18, 48.88], [-13.21, -0.77, 47.97], [-12.7, -2.7, 46.34], [-15.16, -1.25, 46.34], [-14.64, -3.18, 44.71], [-13.22, -0.76, 43.87], [-14.64, -3.18, 41.76], [-13.22, -0.76, 40.92], [-12.7, -2.7, 39.31], [-15.16, -1.25, 39.31], [-14.64, -3.18, 37.7], [-13.22, -0.76, 36.86], [-14.64, -3.18, 34.75], [-13.2, -0.79, 33.85], [-12.66, -2.83, 32.23], [-15.18, -1.26, 32.39], [-14.68, -3.18, 30.52], [-13.21, -0.75, 30.2], [-13.6, -7.04, 48.88], [-12.18, -4.63, 47.97], [-13.73, 1.16, 46.34], [-14.12, -5.11, 46.34], [-13.61, -7.04, 44.71], [-12.18, -4.63, 43.87], [-13.61, -7.04, 41.76], [-12.18, -4.63, 40.92], [-13.74, 1.17, 39.31], [-14.12, -5.11, 39.31], [-13.61, -7.04, 37.7], [-12.18, -4.63, 36.86], [-13.61, -7.04, 34.75], [-12.19, -4.61, 33.93], [-13.77, 1.25, 32.37], [-14.17, -5.08, 32.21], [-13.63, -7.03, 30.81], [-12.15, -4.85, 29.57], [-4.03, 3.58, 48.88], [-2.61, 5.99, 47.97], [-2.09, 4.06, 46.34], [-4.55, 5.51, 46.34], [-4.04, 3.58, 44.71], [-2.61, 6.0, 43.87], [-4.04, 3.58, 41.76], [-2.62, 6.0, 40.92], [-2.1, 4.06, 39.31], [-4.56, 5.51, 39.31], [-4.04, 3.58, 37.7], [-2.61, 6.0, 36.86], [-4.04, 3.58, 34.75], [-2.59, 5.99, 33.92], [-2.08, 4.02, 32.21], [-4.5, 5.51, 32.41], [-4.03, 3.66, 30.53], [-2.64, 6.2, 29.99], [-3.0, -0.28, 48.88], [-1.58, 2.13, 47.97], [-1.06, 0.2, 46.34], [-3.52, 1.65, 46.34], [-3.0, -0.28, 44.71], [-1.58, 2.13, 43.87], [-3.0, -0.28, 41.76], [-1.58, 2.13, 40.92], [-1.06, 0.2, 39.31], [-3.52, 1.65, 39.31], [-3.0, -0.28, 37.7], [-1.58, 2.13, 36.86], [-3.0, -0.28, 34.75], [-1.59, 2.19, 33.95], [-1.08, 0.33, 32.38], [-3.54, 1.72, 32.28], [-3.0, -0.24, 31.01], [-1.69, 2.06, 29.51], [-7.91, 2.62, 48.88], [-6.49, 5.03, 47.97], [-5.97, 3.1, 46.34], [-6.36, -3.18, 46.34], [-7.92, 2.61, 44.71], [-6.49, 5.03, 43.87], [-7.92, 2.62, 41.76], [-6.49, 5.03, 40.92], [-5.98, 3.1, 39.31], [-6.37, -3.18, 39.31], [-7.92, 2.62, 37.7], [-6.49, 5.03, 36.86], [-7.92, 2.62, 34.75], [-6.51, 5.02, 33.86], [-5.96, 3.04, 32.32], [-6.44, -3.2, 32.3], [-7.9, 2.56, 30.8], [-6.46, 5.09, 30.15], [-6.88, -1.25, 48.88], [-5.46, 1.17, 47.97], [-4.94, -0.77, 46.34], [-7.4, 0.68, 46.34], [-6.88, -1.25, 44.71], [-5.46, 1.17, 43.87], [-6.88, -1.25, 41.76], [-5.46, 1.17, 40.92], [-4.94, -0.76, 39.31], [-7.4, 0.68, 39.31], [-6.88, -1.25, 37.7], [-5.46, 1.17, 36.86], [-6.88, -1.25, 34.75], [-5.48, 1.18, 33.94], [-5.03, -0.68, 32.33], [-7.41, 0.64, 32.26], [-6.91, -1.31, 30.44], [-5.55, 1.22, 29.64], [-11.79, 1.65, 48.88], [-8.3, -3.66, 47.97], [-9.85, 2.13, 46.34], [-10.24, -4.15, 46.34], [-11.8, 1.65, 44.71], [-8.3, -3.66, 43.87], [-11.8, 1.65, 41.76], [-8.31, -3.66, 40.92], [-9.86, 2.13, 39.31], [-10.25, -4.14, 39.31], [-11.8, 1.65, 37.7], [-8.3, -3.66, 36.86], [-11.8, 1.65, 34.75], [-8.31, -3.65, 33.91], [-9.83, 2.12, 32.35], [-10.23, -4.14, 32.25], [-11.75, 1.59, 30.88], [-8.27, -3.9, 29.71], [-10.76, -2.21, 48.88], [-9.34, 0.2, 47.97], [-8.82, -1.73, 46.34], [-11.28, -0.29, 46.34], [-10.76, -2.21, 44.71], [-9.34, 0.2, 43.87], [-10.76, -2.21, 41.76], [-9.34, 0.2, 40.92], [-8.82, -1.73, 39.31], [-11.28, -0.28, 39.31], [-10.76, -2.21, 37.7], [-9.34, 0.2, 36.86], [-10.76, -2.21, 34.75], [-9.31, 0.16, 33.91], [-8.79, -1.8, 32.15], [-11.19, -0.32, 32.36], [-10.7, -2.3, 30.5], [-9.4, 0.24, 29.73]], "largest_force_eV_per_A": 0.052}, "notes_on_the_results": {"warnings": ["RbSmS₂'s bare levels, and so the dipole, are those of its partly filled plane, and may be far from a real surface's. So may the line-up, where the crystals hardly bond."]}, "run_times": ["structure search with the learned potential PET-MAD and D3 (240 atoms): 463 s on 16 vCPUs (AMD EPYC).", "r²SCAN+rVV10 potentials and edges of a bulk crystal in our DFT code, 2 runs (4 to 6 atoms): 9 to 11 s each on 16 vCPUs (AMD EPYC, Intel Xeon).", "HSE06 band edges of a bulk crystal in our DFT code (4 atoms): 29 s on 16 vCPUs (AMD EPYC).", "HSE06 band edges of a bulk crystal in our DFT code (6 atoms): 19 s on 16 vCPUs (Intel Xeon).", "r²SCAN+rVV10 relaxation of a slab in our DFT code, 3 runs (96 to 240 atoms): 152 to 1,199 s each on 16 vCPUs (Intel Xeon).", "r²SCAN+rVV10 single point of a slab in our DFT code (240 atoms): 240 s on 60 vCPUs (Intel Xeon).", "r²SCAN+rVV10 single point of a slab in our DFT code, 2 runs (96 to 144 atoms): 132 to 133 s each on 16 vCPUs (AMD EPYC, Intel Xeon)."]}